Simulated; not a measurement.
{"reaction": "Hf(CH3)2Cp2 + C6H5OH → Hf(OC6H5)(CH3)Cp2 + CH4", "site": "C6H5OH stands for a phenolic hydroxyl. The surface is an oxidised carbon mask, or a resist.", "what": "Exchange. It breaks Hf–C and H–O, and makes Hf–O and H–C.", "abbreviations": {"Cp": "cyclopentadienyl, C5H5"}, "about": "In area-selective deposition, unwanted growth often starts at a few sites or flaws of the surface that should stay bare. This is one first reaction at such a site, of a precursor, a fragment of one, an inhibitor, a co-reactant or a by-product. The second reactant is a small molecule that stands for one site of a surface, and its other groups only cap the bonds that would go on into the solid. It's free in the gas, so it lacks the solid's stiffness, crowding and neighbouring sites, and a cap that bends round and binds can set a value or a trend. Each molecule is taken as a monomer, though some dimerise, as many of Al's do. The entropies and rates are those of two free molecules, so they don't give a chance of sticking to a surface. The reaction was listed by rule, so the same pair may react faster in another way, and its molecules may never have been made. A complex may be held by a cap, and needn't be the lowest. Formulas show which atoms were joined at the start, and no multiple bonds.", "method": {"program": "PySCF 2.15.1, in Gaussian basis sets with density fitting. Elements beyond Kr have scalar-relativistic core potentials, and lighter ones no relativity.", "search": "The learned potential OrbMol-v2 searched each molecule's shapes, conformers and spins. It sought the path from random guesses with the bonds half made, and by drawing the free molecules together, and followed each saddle down on both sides. Isomers of one complex are taken to interconvert freely.", "structures": "The lowest few forms of each molecule and the lowest path's saddles were relaxed in ωB97X-D3(BJ), in def2-TZVP with def2-SVP on C and H. So were that path's intermediates, and the reactants' complex and the deepest one where the potential binds them by over 34 kJ/mol, in one whole spin. That functional also gave the harmonic vibrations (by finite differences), the dipoles, the Mayer bond orders and the Hirshfeld charges, whose free atoms are spherical, spin-restricted Hartree–Fock ones.", "energies": "Single points on those structures in def2-TZVPD, with no counterpoise correction. ωB97M-V is the main method, and each molecule has the spin that is lowest in it. Open shells are unrestricted, and so is a singlet saddle, pair's complex or molecule with a partly filled d shell, where ωB97X-D3(BJ) finds that lower. Those states were tested for stability only in that functional, from which the others start. The d⁰ molecules of Cr, Ru and Os were tested too, unless a doubt says otherwise, but are taken as open shells only where all four functionals prefer that by 8 kJ/mol or more, since exact exchange favours it. Other singlet molecules are restricted and untested. r²SCAN has no exact exchange, and usually puts barriers too low. Spin–orbit coupling is left out, but for the levels of free O, OH and halogen atoms, which are from separate first-order PBE0 runs in our DFT code.", "thermal_terms": "Ideal gases at 1 bar, of rigid rotors with unscaled harmonic vibrations, each in one conformer. The entropy of modes under about 100 cm⁻¹ is damped by Grimme's formula. All the methods share these terms.", "rates": "Transition-state theory from the free reactants over each saddle, with Eckart's tunnelling. That is in series with their meeting, as hard spheres 5 Å across, and with the products' parting, by detailed balance with such a meeting (or for a single product, with its falling apart at kT/h). They're forward rates, in the limit of high pressure, with any complex in a steady state. An error of 10 kJ/mol changes one eightfold at 300 °C. The shared entropies' error can be tenfold too, and isn't in the spread."}, "known_errors": ["Against measurements on small molecules, ωB97M-V missed three of our five marks. Its reaction enthalpies are off by 7 kJ/mol on average (8%) in 27 cases with no transition metal, which passed, and by 20 (24%) in 14 with one, which missed. Its 16 rates of abstraction are off threefold on average, which passed. Its 12 other rates are off twentyfold, and their changes between like cases by 106%, which missed. The worst are its only two of transition metals: Ti(NMe2)4 with NH3 is ten million times too slow, for no known reason, and Fe(CO)4 with H2, which changes spin, 20,000 times too fast. Its 20 activation energies are off by 7 kJ/mol (42%), which missed. In that order CCSD(T), which lacks that Ti case, is off by 6%, 16%, elevenfold, eightfold and 21%. Four more cases have no calculated rate. Nearly all the rates are of silanes and germanes, and none is of Mo, W, Ru, Rh or Ir, nor of an exchange between centres, a silylation, an addition to an oxo or a transfer of O.", "In 47 random cases with a rate, most of them small, a separate search from other random starts gave one over ten times higher in 1 (2%), by 300,000 times, and over ten times lower in 2.", "DFT refines only the potential's lowest saddle for a stage, unless that fails. ", "No site's model was checked against a measurement on a surface. So a small difference between two sites may be chance."], "molecules": {"Hf(CH3)2Cp2": {"spin": "singlet", "reacting_bonds": ["Hf–C 2.25 Å, order 1.07"], "charges_e": ["Hf +0.53"], "dipole_D": 1.9, "symmetry_number": 2}, "C6H5OH": {"spin": "singlet", "reacting_bonds": ["H–O 0.96 Å, order 0.96"], "dipole_D": 1.35, "symmetry_number": 1}, "Hf(OC6H5)(CH3)Cp2": {"spin": "singlet", "reacting_bonds": ["Hf–O 1.99 Å, order 0.94"], "charges_e": ["Hf +0.57"], "dipole_D": 2.47, "symmetry_number": 1}, "CH4": {"spin": "singlet", "reacting_bonds": ["H–C 1.10 Å, order 1.00"], "dipole_D": 0.0, "symmetry_number": 12}}, "reaction_enthalpy_at_298_K_kJ_mol": {"ωB97M-V": -183.6, "PW6B95-D3(BJ)": -187.7, "PBE0-D3(BJ)": -180.2, "r²SCAN-D4": -188.3, "range": "8.1 kJ/mol, 4% of their mean size", "signs": "agree"}, "of_which_zero_point_kJ_mol": -0.2, "reaction_entropy_at_298_K_J_mol_K": -45.2, "ωB97M-V_reaction_free_energy_at_1_bar_kJ_mol": {"100 °C": -165.7, "200 °C": -159.5, "300 °C": -152.9, "400 °C": -146.0}, "paths": [{"whole_spin": "singlet", "tries": 224, "path": "The lowest found. A lower one may exist.", "stages": [{"saddle_between": "the reactants' complex and the products' complex, by descents on the potential, whose saddle is like this one", "imaginary_mode_cm-1": "726i", "enthalpy_over_the_free_reactants_at_298_K_kJ_mol": {"ωB97M-V": 21.2, "PW6B95-D3(BJ)": 15.6, "PBE0-D3(BJ)": 18.4, "r²SCAN-D4": 14.3, "range": "6.9 kJ/mol, 40% of their mean size", "signs": "agree"}, "of_which_zero_point_kJ_mol": 2.0, "entropy_at_298_K_J_mol_K": -211.6, "parting": ["Hf–C 2.56 Å, order 0.64", "H–O 1.11 Å, order 0.56"], "forming": ["Hf–O 2.35 Å, order 0.34", "H–C 1.49 Å, order 0.35"], "charge_on_the_first_reactants_atoms_e": 0.04, "structure_Å": "Hf 0.00 0.00 0.00; C 2.28 -0.24 -1.13; H 1.75 -0.38 -2.08; H 2.99 -1.09 -1.07; H 2.89 0.67 -1.23; C -0.81 0.18 2.13; H -1.89 0.42 2.18; H -0.28 0.98 2.68; H -0.66 -0.75 2.71; C -0.64 -1.68 -1.71; H -0.44 -1.46 -2.76; C -1.83 -1.38 -0.99; H -2.71 -0.87 -1.39; C -1.68 -1.85 0.33; H -2.41 -1.76 1.13; C -0.40 -2.46 0.44; H 0.03 -2.90 1.34; C 0.23 -2.38 -0.83; H 1.22 -2.75 -1.07; C 0.55 2.43 -0.32; H 1.49 2.80 0.08; C -0.69 2.40 0.36; H -0.87 2.73 1.38; C -1.65 1.80 -0.50; H -2.70 1.62 -0.26; C -1.01 1.53 -1.74; H -1.48 1.09 -2.62; C 0.34 1.91 -1.63; H 1.09 1.82 -2.41; O 1.86 -0.16 1.42; H 2.16 -0.30 0.36; C 2.20 -1.15 2.30; C 2.77 -2.35 1.86; H 2.95 -2.51 0.80; C 3.11 -3.34 2.79; H 3.56 -4.27 2.44; C 2.89 -3.14 4.16; H 3.16 -3.91 4.88; C 2.33 -1.93 4.58; H 2.15 -1.76 5.65; C 1.99 -0.94 3.67; H 1.55 0.00 3.99"}]}], "rates": {"°C": [100, 200, 300, 400], "log10_rate_constant_cm3_per_molecule_and_s": {"ωB97M-V": [-20.4, -19.8, -19.3, -19.0], "PW6B95-D3(BJ)": [-19.6, -19.2, -18.8, -18.6], "PBE0-D3(BJ)": [-20.0, -19.5, -19.1, -18.8], "r²SCAN-D4": [-19.5, -19.0, -18.7, -18.5], "range": [0.9, 0.8, 0.6, 0.5]}, "ωB97M-V_log10_chance_per_collision": [-10.8, -10.2, -9.8, -9.6], "ωB97M-V_limited_at_300_°C_by": "a saddle", "ωB97M-V_tunnelling_factor_at_the_highest_saddle": [1.4, 1.2, 1.2, 1.1]}, "run_times": ["search over shapes, conformers and spins, with the learned potential OrbMol-v2, 2 runs (29 to 37 atoms): 193 to 503 s each on 16 vCPUs (AMD EPYC).", "ωB97X-D3(BJ) relaxations and vibrations, and single points in four functionals, in PySCF (29 atoms): 4,411 s on 8 vCPUs (AMD EPYC).", "search over shapes, conformers and spins, with the learned potential OrbMol-v2, 2 runs (5 to 13 atoms): 9 to 37 s each on 4 vCPUs (AMD EPYC, Intel Xeon).", "ωB97X-D3(BJ) relaxations and vibrations, and single points in four functionals, in PySCF, 2 runs (5 to 13 atoms): 15 to 454 s each on 4 vCPUs (AMD EPYC, Intel Xeon).", "ωB97X-D3(BJ) relaxations and vibrations, and single points in four functionals, in PySCF (37 atoms): 10,740 s on 16 vCPUs (AMD EPYC).", "search for a reaction's path, with the learned potential OrbMol-v2, 2 runs (42 atoms): 3,435 to 3,781 s each on 16 vCPUs (AMD EPYC).", "ωB97X-D3(BJ) saddle search and vibrations, and single points in four functionals, in PySCF (42 atoms): 5,675 s on 32 vCPUs (AMD EPYC)."]}